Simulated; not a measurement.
{"reaction": "ZrCl4 + CH3SH → Zr(CH3S)Cl3 + HCl", "what": "Protolysis in the gas: the CH3S of CH3SH takes the place of Cl on Zr, and that leaves with its H.", "about": "One reaction of two uncharged molecules in the gas. The first is a precursor for atomic layer or chemical vapour deposition, a fragment of one or the product of its earlier exchanges, and the other a co-reactant, etchant, by-product or radical that it may meet. Such reactions run where doses overlap, and are only analogues of those on a surface. The reaction was listed by rule, so the same pair may react faster in another way, and its molecules may never have been made. Each is taken as a monomer, though some, such as BH3 and many of Al's, dimerise. Formulas show which atoms are joined, and no multiple bonds.", "method": {"program": "PySCF 2.15.1, in Gaussian basis sets with density fitting. Elements beyond Kr have scalar-relativistic core potentials, and lighter ones no relativity.", "search": "The learned potential OrbMol-v2 searched each molecule's shapes, conformers and spins. It sought the path from random guesses with the bonds half made, and by drawing the free molecules together, and followed each saddle down on both sides. Isomers of one complex are taken to interconvert freely.", "structures": "The lowest few forms of each molecule and the lowest path's saddles were relaxed in ωB97X-D3(BJ), in def2-TZVP with def2-SVP on C and H. So were that path's intermediates, and the reactants' complex and the deepest one where the potential binds them by over 34 kJ/mol, in one whole spin. That functional also gave the harmonic vibrations (by finite differences), the dipoles, the Mayer bond orders and the Hirshfeld charges, whose free atoms are spherical, spin-restricted Hartree–Fock ones.", "energies": "Single points on those structures in def2-TZVPD, with no counterpoise correction. ωB97M-V is the main method, and each molecule has the spin that is lowest in it. Open shells are unrestricted, and so is a singlet saddle, pair's complex or molecule with a partly filled d shell, where ωB97X-D3(BJ) finds that lower. Those states were tested for stability only in that functional, from which the others start. The d⁰ molecules of Cr, Ru and Os were tested too, unless a doubt says otherwise, but are taken as open shells only where all four functionals prefer that by 8 kJ/mol or more, since exact exchange favours it. Other singlet molecules are restricted and untested. r²SCAN has no exact exchange, and usually puts barriers too low. Spin–orbit coupling is left out, but for the levels of free O, OH and halogen atoms, which are from separate first-order PBE0 runs in our DFT code.", "CCSD(T)": "On restricted Hartree–Fock orbitals with a frozen core, in def2-TZVPP, plus MP2's change on going to def2-QZVPP. It isn't extrapolated to a complete basis. Transition metals' outer s and p shells, and the d shells of Ga to Br and In to I, are correlated in these valence bases with no counterpoise correction, which overbinds their saddles and complexes (by up to 26 kJ/mol, or 39%, in a few tests in MP2).", "thermal_terms": "Ideal gases at 1 bar, of rigid rotors with unscaled harmonic vibrations, each in one conformer. The entropy of modes under about 100 cm⁻¹ is damped by Grimme's formula. All the methods share these terms.", "rates": "Transition-state theory from the free reactants over each saddle, with Eckart's tunnelling. That is in series with their meeting, as hard spheres 5 Å across, and with the products' parting, by detailed balance with such a meeting (or for a single product, with its falling apart at kT/h). They're forward rates, in the limit of high pressure, with any complex in a steady state. An error of 10 kJ/mol changes one eightfold at 300 °C. The shared entropies' error can be tenfold too, and isn't in the spread."}, "known_errors": ["Against measurements on small molecules, ωB97M-V missed three of our five marks. Its reaction enthalpies are off by 7 kJ/mol on average (8%) in 27 cases with no transition metal, which passed, and by 20 (24%) in 14 with one, which missed. Its 16 rates of abstraction are off threefold on average, which passed. Its 12 other rates are off twentyfold, and their changes between like cases by 106%, which missed. The worst are its only two of transition metals: Ti(NMe2)4 with NH3 is ten million times too slow, for no known reason, and Fe(CO)4 with H2, which changes spin, 20,000 times too fast. Its 20 activation energies are off by 7 kJ/mol (42%), which missed. In that order CCSD(T), which lacks that Ti case, is off by 6%, 16%, elevenfold, eightfold and 21%. Four more cases have no calculated rate. Nearly all the rates are of silanes and germanes, and none is of Mo, W, Ru, Rh or Ir, nor of an exchange between centres, a silylation, an addition to an oxo or a transfer of O.", "In 47 random cases with a rate, most of them small, a separate search from other random starts gave one over ten times higher in 1 (2%), by 300,000 times, and over ten times lower in 2.", "DFT refines only the potential's lowest saddle for a stage, unless that fails. "], "molecules": {"ZrCl4": {"spin": "singlet", "reacting_bonds": ["Zr–Cl 2.31 Å, order 1.12"], "charges_e": ["Zr +0.63"], "dipole_D": 0.01, "symmetry_number": 12}, "CH3SH": {"spin": "singlet", "reacting_bonds": ["H–S 1.34 Å, order 0.98"], "dipole_D": 1.59, "symmetry_number": 1}, "Zr(CH3S)Cl3": {"spin": "singlet", "reacting_bonds": ["Zr–S 2.37 Å, order 1.19"], "charges_e": ["Zr +0.56"], "dipole_D": 2.28, "symmetry_number": 1}, "HCl": {"spin": "singlet", "reacting_bonds": ["H–Cl 1.28 Å, order 0.99"], "dipole_D": 1.26, "symmetry_number": 1}}, "reaction_enthalpy_at_298_K_kJ_mol": {"ωB97M-V": 61.5, "PW6B95-D3(BJ)": 57.7, "PBE0-D3(BJ)": 57.2, "r²SCAN-D4": 60.2, "CCSD(T)": 56.8, "range": "4.7 kJ/mol, 8% of their mean size", "signs": "agree"}, "of_which_zero_point_kJ_mol": -4.0, "reaction_entropy_at_298_K_J_mol_K": -5.9, "ωB97M-V_reaction_free_energy_at_1_bar_kJ_mol": {"100 °C": 64.0, "200 °C": 64.9, "300 °C": 65.7, "400 °C": 66.4}, "paths": [{"whole_spin": "singlet", "tries": 192, "path": "The lowest found. A lower one may exist.", "stages": [{"saddle_between": "the reactants' complex and the products' complex, by descents in DFT", "imaginary_mode_cm-1": "161i", "enthalpy_over_the_free_reactants_at_298_K_kJ_mol": {"ωB97M-V": 61.0, "PW6B95-D3(BJ)": 55.1, "PBE0-D3(BJ)": 44.7, "r²SCAN-D4": 45.7, "CCSD(T)": 59.0, "range": "16.3 kJ/mol, 31% of their mean size", "signs": "agree"}, "of_which_zero_point_kJ_mol": -3.7, "entropy_at_298_K_J_mol_K": -141.3, "parting": ["Zr–Cl 2.79 Å, order 0.42", "H–S 1.89 Å, order 0.24"], "forming": ["Zr–S 2.49 Å, order 0.89", "H–Cl 1.39 Å, order 0.68"], "charge_on_the_first_reactants_atoms_e": -0.07, "structure_Å": "Zr 0.00 0.00 0.00; Cl 0.06 -1.06 2.07; Cl -1.09 1.96 0.62; Cl -1.19 -1.53 -1.27; Cl 0.47 1.36 -2.39; C 2.64 1.45 0.86; H 2.18 1.20 1.82; H 3.71 1.62 1.01; H 2.19 2.37 0.45; S 2.47 0.05 -0.31; H 1.63 0.94 -1.76"}], "lowest_complexes_found": [{"what": "the reactants' complex", "enthalpy_over_the_free_reactants_at_298_K_kJ_mol": {"ωB97M-V": -55.5, "PW6B95-D3(BJ)": -55.3, "PBE0-D3(BJ)": -58.0, "r²SCAN-D4": -54.2, "range": "3.8 kJ/mol, 7% of their mean size", "signs": "agree"}, "entropy_at_298_K_J_mol_K": -143.8, "parting": ["Zr–Cl 2.34 Å, order 1.05", "H–S 1.34 Å, order 0.94"], "forming": ["Zr–S 2.78 Å, order 0.44", "H–Cl 3.31 Å, order 0.00"], "charge_on_the_first_reactants_atoms_e": -0.24}]}], "rates": {"°C": [100, 200, 300, 400], "log10_rate_constant_cm3_per_molecule_and_s": {"ωB97M-V": [-22.4, -20.5, -19.3, -18.4], "PW6B95-D3(BJ)": [-21.6, -19.9, -18.7, -17.9], "PBE0-D3(BJ)": [-20.2, -18.7, -17.8, -17.1], "r²SCAN-D4": [-20.3, -18.9, -17.9, -17.2], "CCSD(T)": [-22.2, -20.3, -19.1, -18.2], "range": [2.2, 1.8, 1.5, 1.3]}, "ωB97M-V_log10_chance_per_collision": [-13.0, -11.1, -9.9, -9.0], "ωB97M-V_limited_at_300_°C_by": "a saddle", "ωB97M-V_tunnelling_factor_at_the_highest_saddle": [1.0, 1.0, 1.0, 1.0]}, "run_times": ["search over shapes, conformers and spins, with the learned potential OrbMol-v2, 4 runs (2 to 9 atoms): 10 to 28 s each on 4 vCPUs (AMD EPYC, Intel Xeon).", "ωB97X-D3(BJ) relaxations and vibrations, and single points in four functionals, in PySCF, 2 runs (5 to 9 atoms): 164 to 401 s each on 8 vCPUs (AMD EPYC).", "ωB97X-D3(BJ) relaxations and vibrations, and single points in four functionals, in PySCF, 2 runs (2 to 6 atoms): 8 to 39 s each on 4 vCPUs (AMD EPYC).", "search for a reaction's path, with the learned potential OrbMol-v2, 2 runs (11 atoms): 393 to 678 s each on 16 vCPUs (AMD EPYC).", "ωB97X-D3(BJ) saddle search and vibrations, and single points in four functionals, in PySCF (11 atoms): 2,538 s on 8 vCPUs (AMD EPYC).", "ωB97X-D3(BJ) relaxation of a complex, its vibrations, and single points in four functionals, in PySCF (11 atoms): 822 s on 8 vCPUs (Intel Xeon).", "CCSD(T) in a triple-zeta basis, and MP2 in that and a quadruple-zeta one, in PySCF, 2 runs (9 to 11 atoms): 968 to 2,306 s each on 16 vCPUs (AMD EPYC).", "CCSD(T) in a triple-zeta basis, and MP2 in that and a quadruple-zeta one, in PySCF (5 atoms): 273 s on 8 vCPUs (AMD EPYC).", "CCSD(T) in a triple-zeta basis, and MP2 in that and a quadruple-zeta one, in PySCF, 2 runs (2 to 6 atoms): 4 to 28 s each on 4 vCPUs (AMD EPYC)."]}